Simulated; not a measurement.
{"formula": "Y2CuS4", "space_group": "P2_1/c", "property": "band gap", "method": {"name": "HSE06, without phonons or spin–orbit coupling, but for the values that name the coupling", "program": "dft", "known_error": "In our tests on 80 compounds of Cu or Ag, HSE06 missed the measured gap by 0.35 eV on average, and was usually too narrow."}, "notes": ["HSE06's band edges were sought on its k-mesh, at points where the ground state's bands lie at or near their edges, and where its own levels pointed to a narrower gap. So a place that symmetry doesn't fix is usually taken from those bands, and is only rough.", "Coordinates of k are in the reciprocal axes of the conventional cell."], "caution": "The crystal's structure or ground state is in some doubt; see the notes after the results.", "values": {"band_gap_eV": 2.69, "gap_type": "indirect", "valence_top_at": "near k = (0.27, 0, −0.06)", "conduction_bottom_at": "near k = (0.43, 0, −0.43)", "least_direct_gap_eV": 2.76, "least_direct_gap_at": "zone-boundary point k = (0.5, 0, 0)", "band_gap_with_spin_orbit_eV": 2.68}, "structure": {"cell": {"a": 7.491, "b": 7.119, "c": 10.806, "beta": 105.92}, "sites": [["Y", "4e", 0.043, 0.1312, 0.3271], ["Y", "4e", 0.4335, 0.1891, 0.133], ["Cu", "4e", 0.2104, 0.6636, 0.5021], ["S", "4e", 0.0623, 0.2025, 0.5933], ["S", "4e", 0.2578, 0.6122, 0.7147], ["S", "4e", 0.2921, 0.0654, 0.8819], ["S", "4e", 0.3775, 0.5381, 0.0244]], "relaxed_in": "r²SCAN", "starting_structure": "a guess, made by putting other elements into another crystal's structure, and relaxing or resizing it with learned potentials"}, "ground_state": {"method": "r²SCAN", "program": "dft", "energy_above_hull_meV_per_atom": 60, "band_gap_eV": 1.97, "magnetic_order": "none"}, "notes_on_the_results": {"notes": ["At their nearest, the two edges' k-points lie 0.23 Å⁻¹ apart.", "The gap with spin–orbit coupling is HSE06's, less the 0.01 eV that the coupling takes from the gap in r²SCAN on this structure.", "The remaining notes are on the crystal's structure and ground state.", "The crystal's relaxation moved far from the starting structure."]}, "run_times": {"this_property": ["HSE06 single point with band energies (28 atoms, 18 k-points, bands at 10 k-points): 59 s on 16 vCPUs (AMD EPYC).", "r²SCAN+SOC single point with band energies (28 atoms, 18 k-points, with a search for the band edges over many further k-points): 27 s on 16 vCPUs (AMD EPYC).", "Together these used 23 vCPU-minutes.", "Of these, the runs added for a study of the band edges with spin–orbit coupling (methods run: r²SCAN+SOC) used 7.2 vCPU-minutes.", "A calculation may also rest on runs that weren't added for it."]}}